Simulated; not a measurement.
{"series": "Adsorption of aromatic rings on 4H-SiC(0001), with one OH on each top Si atom", "what_changes": "the ring", "about": "These values are gathered from the members' own records, and the series may have further members that aren't given here. A pair of members is compared in the methods that have both. The methods disagree on it if two put it in opposite orders, each by more than any stated margin, and it's otherwise too close to tell if one is within that margin. Signs are counted likewise. A percentage is null where the mean size is within the margin. Agreement between methods doesn't show that they're right.", "quantities": [{"quantity": "adsorption energy, in eV", "methods_and_checks": ["Plane-wave PAW DFT, with one adsorbate in a periodic slab's cell. A learned potential proposed the poses, r²SCAN+rVV10 relaxed the best, and the other functionals took its lowest structure, which they relaxed again on metals and left as it was elsewhere, so another form may be lower in them. Each value is for the lowest structure found in which the adsorbate stays whole, counted from the clean slab and the free adsorbate, and is negative for binding. A member that reacted in every start, or in effect in its lowest structure, is missing. Reactions weren't searched for and no barrier was calculated, so a member with no remark on a lower product may be only metastable too. Members can also differ in their cell, as each one's coverage shows, and unlike surfaces in their slab's thickness and in how fully they're ended."], "members": [{"member": "C6H6", "note": "1.0 per nm²; no bond to the surface; its class is unchecked against measurements", "r²SCAN+rVV10": -0.45, "rev-vdW-DF2": -0.38, "RPBE-D3": -0.41, "HSE06-D3": -0.46, "ωB97M-V": -0.49}, {"member": "pyridine", "note": "1.0 per nm²; hydrogen-bonded; its class is unchecked against measurements", "r²SCAN+rVV10": -0.5, "rev-vdW-DF2": -0.47, "RPBE-D3": -0.43, "HSE06-D3": -0.51, "ωB97M-V": -0.5}, {"member": "pyrrole", "note": "1.0 per nm²; hydrogen-bonded; its class is unchecked against measurements", "r²SCAN+rVV10": -0.47, "rev-vdW-DF2": -0.38, "RPBE-D3": -0.4, "HSE06-D3": -0.45, "ωB97M-V": -0.49}, {"member": "thiophene", "note": "1.0 per nm²; no bond to the surface; its class is unchecked against measurements", "r²SCAN+rVV10": -0.42, "rev-vdW-DF2": -0.36, "RPBE-D3": -0.38, "HSE06-D3": -0.44, "ωB97M-V": -0.46}, {"member": "imidazole", "note": "1.0 per nm²; hydrogen-bonded; its class is unchecked against measurements", "r²SCAN+rVV10": -0.51, "rev-vdW-DF2": -0.46, "RPBE-D3": -0.4, "HSE06-D3": -0.5, "ωB97M-V": -0.51}, {"member": "triazole", "note": "1.0 per nm²; hydrogen-bonded; its class is unchecked against measurements", "r²SCAN+rVV10": -0.58, "rev-vdW-DF2": -0.54, "RPBE-D3": -0.47, "HSE06-D3": -0.59, "ωB97M-V": -0.55}, {"member": "benzotriazole", "note": "1.0 per nm²; hydrogen-bonded; its class is unchecked against measurements", "r²SCAN+rVV10": -0.72, "rev-vdW-DF2": -0.64, "RPBE-D3": -0.59, "HSE06-D3": -0.71, "ωB97M-V": -0.74}], "agreement": {"margin": 0.05, "all methods": {"on_each_member's_sign": {"agree": 7, "disagree": 0}, "on_each_pair's_order": {"agree": 9, "disagree": 0, "too_close_to_tell": 12}}, "rev-vdW-DF2 against r²SCAN+rVV10": {"on_each_member's_sign": {"agree": 7, "disagree": 0}, "on_each_pair's_order": {"agree": 14, "disagree": 0, "too_close_to_tell": 7}, "mean_difference": 0.06, "mean_absolute_difference_as_percent_of_the_mean_size": 11.5, "mean_absolute_difference_in_changes_between_members_as_percent_of_their_mean_size": 23.3}, "RPBE-D3 against r²SCAN+rVV10": {"on_each_member's_sign": {"agree": 7, "disagree": 0}, "on_each_pair's_order": {"agree": 10, "disagree": 0, "too_close_to_tell": 11}, "mean_difference": 0.0814, "mean_absolute_difference_as_percent_of_the_mean_size": 15.6, "mean_absolute_difference_in_changes_between_members_as_percent_of_their_mean_size": 37.5}, "HSE06-D3 against r²SCAN+rVV10": {"on_each_member's_sign": {"agree": 7, "disagree": 0}, "on_each_pair's_order": {"agree": 13, "disagree": 0, "too_close_to_tell": 8}, "mean_difference": -0.00143, "mean_absolute_difference_as_percent_of_the_mean_size": 2.5, "mean_absolute_difference_in_changes_between_members_as_percent_of_their_mean_size": 15.0}, "ωB97M-V against r²SCAN+rVV10": {"on_each_member's_sign": {"agree": 7, "disagree": 0}, "on_each_pair's_order": {"agree": 9, "disagree": 0, "too_close_to_tell": 12}, "mean_difference": -0.0129, "mean_absolute_difference_as_percent_of_the_mean_size": 4.1, "mean_absolute_difference_in_changes_between_members_as_percent_of_their_mean_size": 25.8}}}]}